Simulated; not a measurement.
{"material": "Pm-3m NiAl(110) on P6₃/m PrBr₃(10-10)", "family": "metals on semiconductors and insulators", "design": {"substrate": "PrBr3", "film": "NiAl", "fit": 1}, "method": "One abrupt interface between two stoichiometric slabs in vacuum, at 0 K, with the film strained to the substrate. Indices are on the axes of each space group's standard setting. Each crystal was relaxed beforehand in r²SCAN+rVV10 in VASP. The learned potential PET-MAD ranked its faces and endings, and with D3 chose the arrangement, and but for magnetic metals and some other magnets set the film's thinning and inner displacements and each slab's far face, which DFT holds as they are. r²SCAN+rVV10 in our DFT code (PAW, 480 eV, dipole correction) relaxed up to 6 Å on each side of the interface, and the same atoms of each slab alone, for up to three pairs of endings. The values are those of the pair with the highest work of separation less the cost of its two cuts, which is the potential's less what the bare slabs gain in DFT. Band edges are those of the unstrained bulk crystals in HSE06, plus any spin–orbit shift from r²SCAN in VASP, lined up by the atoms' potentials in each slab's middle, and followed to the interface along any field there.", "check_against_measurements": {"summary": "The barriers were compared with published measurements on 249 pairs, whatever face was measured and with a pair's two barriers related by its measured gap, and were 0.45 eV off for electrons and 0.53 for holes (root mean square), with the largest misses on wide gaps. Their differences between two substrates under one metal beat predicting none, though for electrons only narrowly without the gaps of over 5 eV, but those between two metals on one substrate didn't: they were 0.44 eV off against 0.38, though 70% of those measured at 0.2 eV or more had the right sign. The works were compared with those of 62 pairs, mostly from liquid drops on ceramics or glass and then raised by 28% (the median by which the solid metals' calculated surface energies exceed their liquids' measured surface tensions), and were 0.76 J/m² too high on average, most of all on nitrides, SiC and diamond, and their differences were worse than predicting none (1.04 against 0.54 J/m²). The dipole is unchecked. Where two metals' barriers were calculated to differ by 0.65 eV or more, the measured difference was typically a third of that, so a ranking of metals is the calculation's, and may not hold in real contacts. The 25 electron barriers that were calculated at 0.6 eV or less, with 1.5 eV or more for holes, were 0.5 eV too low on average. About a fifth of the library was added after this comparison: most of its magnets, ordered alloys and semimetals, every crystal of over 24 atoms, and those with Pr, Nd or a noble gas. Eleven electron barriers with those metals, seven of them Cr's, were then 0.77 eV off, or 0.43 without Cr on BN, which was 2.2 eV too low. Three more were stopped unfinished.", "properties": {"electron barrier": {"bar": "missed, with an error in a change of substrate of 0.63 eV, against a bar of 0.40 and 1.31 for predicting no change", "least_change_taken_as_resolved": "0.65 eV"}, "hole barrier": {"bar": "missed, with an error in a change of substrate of 0.80 eV, against a bar of 0.40 and 1.71 for predicting no change", "least_change_taken_as_resolved": "0.8 eV"}}, "failed": {"a barrier's change between two metals on one substrate": "an error of 0.44 eV, against a bar of 0.40 and 0.38 for predicting no change", "work of separation": "an error in a change of 1.04 J/m², against a bar of 0.45 and 0.54 for predicting no change"}}, "known_limit": "Against measurements of liquid metals on crystals with a gap, this method's works of separation did worse than predicting no change. They are those of ideal, clean faces, and can be many times the measured ones, above all on diamond, SiC and nitrides.", "warnings": ["The 4f electrons of Pr are held in the core, as for a trivalent atom, by pslibrary's PAW files with an added f projector that was set by agreement with VASP.", "In real PrBr₃, 4f levels can lie inside this gap, which may then be narrower by over 1 eV, with a higher valence edge, and neither code has them.", "Nothing tests how far the two crystals would react in time, or whether this interface could be grown. Other faces, endings or oxygen contents can give very different values."], "substrate": {"formula": "PrBr3", "space_group": "P6_3/m", "lattice_lengths_A": [7.934, 7.934, 4.442], "face": "(10-10)", "cells_in_the_ending": 1, "outer_planes_before_relaxing": "Br, PrBr at 1.6 Å, Br at 2.0 Å", "on_the_relaxed_bare_face": "each element's outermost atom lies at a depth of 0.0 Å for Br and 1.8 Å for Pr", "hse06_gap_eV": 4.31, "r2scan_rvv10_gap_without_spin_orbit_coupling_eV": 3.87, "spin_orbit_coupling_included": true, "bare_ionisation_energy_eV": 7.69, "bare_electron_affinity_eV": 3.38}, "film": {"formula": "NiAl", "space_group": "Pm-3m", "lattice_lengths_A": [2.857, 2.857, 2.857], "face": "(110)", "cells_in_the_ending": 1, "outer_planes_before_relaxing": "NiAl, NiAl at 2.0 Å", "on_the_relaxed_bare_face": "each element's outermost atom lies at a depth of 0.0 Å for Al and 0.2 Å for Ni", "note": "The lattice lengths are the unstrained crystal's, and the bare levels the strained film's.", "bare_work_function_eV": 4.91}, "fit": "6 cells of NiAl(110) on 2 of PrBr₃(10-10), with [1-10] along [1-210], in 70.5 Å² and 120 atoms; the film is strained by +3.6% and −1.8% in the plane and −1.2% along its normal", "values": {"electron_barrier_eV": 1.0, "hole_barrier_eV": 3.31, "work_of_separation_J_per_m2": 0.18, "shortest_distance_across_A": 2.88, "interface_dipole_eV": 0.54}, "standard_errors": {}, "definitions": {"electron_barrier_eV": "The substrate's conduction edge less the Fermi level.", "hole_barrier_eV": "The Fermi level less the substrate's valence edge.", "work_of_separation_J_per_m2": "The energy to part the interface into two relaxed slabs, with the film still strained.", "shortest_distance_across_A": "The shortest distance between an atom of the substrate and one of the film.", "interface_dipole_eV": "How far joining raises the film's levels against the substrate's, from where a common vacuum level puts them."}, "search": ["the learned potential PET-MAD, with D3's dispersion, relaxed 32 placings, and has a work of separation of 0.25 J/m² for this one", "PrBr₃ ends, before relaxing and in one cell of its face, in Br, PrBr at 1.6 Å, Br at 2.0 Å", "NiAl ends, before relaxing and in one cell of its face, in NiAl, NiAl at 2.0 Å", "the potential has no spin, and was given La in place of Pr"], "other_endings": [], "bonding": "shortest distance across 2.88 Å (Ni–Br, the film's atom first); contacts within 1.17 times their covalent radii and 0.7 Å of both atoms' shortest: none", "structure": {"cell_A": [[0.0, 7.934, 0.0], [-8.883, 0.0, 0.0], [0.0, 0.0, 46.08]], "symbols": "Br Br Pr Br Br Pr Br Br Br Br Pr Br Br Pr Br Br Br Br Pr Br Br Pr Br Br Br Br Pr Br Br Pr Br Br Br Br Pr Br Br Pr Br Br Br Br Pr Br Br Pr Br Br Ni Al Ni Al Ni Al Ni Al Ni Al Ni Al Ni Al Ni Al Ni Al Ni Al Ni Al Ni Al Ni Al Ni Al Ni Al Ni Al Ni Al Ni Al Ni Al Ni Al Ni Al Ni Al Ni Al Ni Al Ni Al Ni Al Ni Al Ni Al Ni Al Ni Al Ni Al Ni Al Ni Al Ni Al Ni Al Ni Al", "substrate_atoms": 48, "positions_from_the_learned_potential_A": [[-3.33, 4.94, 6.99], [-3.33, 1.82, 8.48], [-1.1, 3.99, 8.79], [-1.11, 7.06, 9.11], [-3.33, 4.8, 10.77], [-3.33, 7.91, 11.07], [-1.11, 2.07, 11.31], [-1.11, 6.67, 12.81], [-3.33, 1.26, 13.99], [-3.33, 5.83, 15.44], [-1.11, 0.0, 15.69], [-1.11, 3.13, 16.04], [-3.33, 0.84, 17.63], [-3.33, 3.97, 17.98], [-1.11, 6.07, 18.22], [-1.11, 2.71, 19.68], [-3.33, 5.23, 20.86], [-3.33, 1.85, 22.3], [-1.1, 3.97, 22.52], [-1.07, 7.1, 22.85], [-3.33, 4.8, 24.48], [-3.33, 7.92, 24.69], [-1.11, 2.07, 25.22], [-1.23, 6.76, 26.56], [-7.77, 4.94, 6.99], [-7.77, 1.82, 8.48], [-5.55, 3.99, 8.79], [-5.55, 7.06, 9.11], [-7.77, 4.8, 10.77], [-7.77, 7.91, 11.07], [-5.55, 2.07, 11.31], [-5.55, 6.67, 12.81], [-7.77, 1.26, 13.99], [-7.77, 5.83, 15.44], [-5.55, 0.0, 15.69], [-5.55, 3.13, 16.04], [-7.77, 0.84, 17.63], [-7.77, 3.97, 17.98], [-5.55, 6.07, 18.22], [-5.55, 2.71, 19.68], [-7.77, 5.23, 20.86], [-7.77, 1.86, 22.36], [-5.56, 3.97, 22.52], [-5.59, 7.1, 22.86], [-7.77, 4.84, 24.55], [-7.77, 7.92, 24.81], [-5.54, 2.06, 25.22], [-5.42, 6.76, 26.57], [-1.81, 5.21, 38.94], [-3.29, 3.23, 39.09], [-1.81, 3.23, 37.0], [-3.29, 5.21, 37.06], [-1.81, 5.21, 35.06], [-3.29, 3.23, 35.05], [-1.81, 3.23, 33.08], [-3.29, 5.21, 33.06], [-1.8, 5.21, 31.11], [-3.29, 3.22, 31.08], [-1.79, 3.22, 29.2], [-3.28, 5.16, 29.09], [-1.81, 1.25, 38.94], [-3.29, 7.2, 39.09], [-1.81, 7.19, 37.0], [-3.29, 1.24, 37.06], [-1.81, 1.24, 35.06], [-3.29, 7.19, 35.05], [-1.82, 7.19, 33.05], [-3.29, 1.24, 33.06], [-1.81, 1.23, 31.1], [-3.29, 7.19, 31.0], [-1.8, 7.2, 29.06], [-3.29, 1.28, 29.05], [-4.77, 5.21, 38.94], [-6.25, 3.23, 39.09], [-4.77, 3.23, 37.0], [-6.25, 5.21, 37.06], [-4.77, 5.21, 35.06], [-6.25, 3.23, 35.05], [-4.76, 3.23, 33.08], [-6.24, 5.21, 33.08], [-4.77, 5.21, 31.1], [-6.25, 3.22, 31.09], [-4.78, 3.22, 29.19], [-6.28, 5.17, 29.08], [-4.77, 1.25, 38.94], [-6.25, 7.2, 39.09], [-4.77, 7.19, 37.0], [-6.25, 1.24, 37.06], [-4.77, 1.24, 35.06], [-6.25, 7.19, 35.05], [-4.75, 7.19, 33.05], [-6.24, 1.24, 33.08], [-4.77, 1.23, 31.1], [-6.22, 7.19, 31.06], [-4.77, 7.19, 29.05], [-6.29, 1.27, 29.07], [-7.73, 5.21, 38.94], [-0.33, 3.23, 39.09], [-7.73, 3.23, 37.0], [-0.33, 5.21, 37.06], [-7.73, 5.21, 35.06], [-0.33, 3.23, 35.05], [-7.72, 3.23, 33.08], [-0.33, 5.21, 33.08], [-7.73, 5.22, 31.15], [-0.32, 3.22, 31.09], [-7.73, 3.23, 29.19], [-0.29, 5.17, 29.08], [-7.73, 1.25, 38.94], [-0.33, 7.2, 39.09], [-7.73, 7.19, 37.0], [-0.33, 1.24, 37.06], [-7.73, 1.24, 35.06], [-0.33, 7.19, 35.05], [-7.73, 7.19, 33.06], [-0.34, 1.24, 33.08], [-7.73, 1.24, 31.16], [-0.36, 7.19, 31.06], [-7.73, 7.19, 29.25], [-0.29, 1.27, 29.07]], "relaxed_positions_A": [[-3.33, 4.94, 6.99], [-3.33, 1.82, 8.48], [-1.1, 3.99, 8.79], [-1.11, 7.06, 9.11], [-3.33, 4.8, 10.77], [-3.33, 7.91, 11.07], [-1.11, 2.07, 11.31], [-1.11, 6.67, 12.81], [-3.33, 1.26, 13.99], [-3.33, 5.83, 15.44], [-1.11, 0.0, 15.69], [-1.11, 3.13, 16.04], [-3.33, 0.84, 17.63], [-3.33, 3.97, 17.98], [-1.11, 6.07, 18.22], [-1.11, 2.71, 19.68], [-3.33, 5.23, 20.86], [-3.33, 1.9, 22.27], [-1.11, 3.99, 22.56], [-1.08, 7.12, 22.76], [-3.33, 4.84, 24.46], [-3.33, 7.95, 24.65], [-1.11, 2.13, 25.13], [-1.18, 6.86, 26.4], [-7.77, 4.94, 6.99], [-7.77, 1.82, 8.48], [-5.55, 3.99, 8.79], [-5.55, 7.06, 9.11], [-7.77, 4.8, 10.77], [-7.77, 7.91, 11.07], [-5.55, 2.07, 11.31], [-5.55, 6.67, 12.81], [-7.77, 1.26, 13.99], [-7.77, 5.83, 15.44], [-5.55, 0.0, 15.69], [-5.55, 3.13, 16.04], [-7.77, 0.84, 17.63], [-7.77, 3.97, 17.98], [-5.55, 6.07, 18.22], [-5.55, 2.71, 19.68], [-7.77, 5.23, 20.86], [-7.77, 1.9, 22.31], [-5.55, 4.0, 22.56], [-5.57, 7.12, 22.76], [-7.77, 4.85, 24.5], [-7.77, 7.94, 24.74], [-5.55, 2.13, 25.13], [-5.47, 6.86, 26.39], [-1.81, 5.2, 39.03], [-3.29, 3.22, 39.18], [-1.81, 3.22, 37.09], [-3.29, 5.2, 37.14], [-1.81, 5.2, 35.14], [-3.29, 3.22, 35.14], [-1.81, 3.22, 33.14], [-3.29, 5.2, 33.13], [-1.81, 5.2, 31.16], [-3.29, 3.21, 31.14], [-1.79, 3.21, 29.26], [-3.29, 5.15, 29.1], [-1.81, 1.23, 39.03], [-3.29, 7.19, 39.18], [-1.81, 7.18, 37.09], [-3.29, 1.23, 37.14], [-1.81, 1.23, 35.14], [-3.29, 7.18, 35.14], [-1.81, 7.18, 33.12], [-3.29, 1.23, 33.13], [-1.81, 1.24, 31.16], [-3.29, 7.18, 31.1], [-1.82, 7.17, 29.19], [-3.29, 1.26, 29.09], [-4.77, 5.2, 39.03], [-6.25, 3.22, 39.18], [-4.77, 3.22, 37.09], [-6.25, 5.2, 37.14], [-4.77, 5.2, 35.14], [-6.25, 3.22, 35.14], [-4.76, 3.22, 33.14], [-6.24, 5.2, 33.14], [-4.76, 5.2, 31.16], [-6.25, 3.21, 31.15], [-4.79, 3.21, 29.26], [-6.28, 5.17, 29.13], [-4.77, 1.23, 39.03], [-6.25, 7.19, 39.18], [-4.77, 7.18, 37.09], [-6.25, 1.23, 37.14], [-4.77, 1.23, 35.14], [-6.25, 7.18, 35.14], [-4.76, 7.18, 33.11], [-6.24, 1.23, 33.14], [-4.76, 1.23, 31.16], [-6.22, 7.19, 31.12], [-4.75, 7.18, 29.19], [-6.27, 1.25, 29.12], [-7.73, 5.2, 39.03], [-0.33, 3.22, 39.18], [-7.73, 3.22, 37.09], [-0.33, 5.2, 37.14], [-7.73, 5.2, 35.14], [-0.33, 3.22, 35.14], [-7.73, 3.22, 33.14], [-0.33, 5.2, 33.14], [-7.73, 5.21, 31.2], [-0.32, 3.21, 31.15], [-7.73, 3.21, 29.27], [-0.3, 5.17, 29.12], [-7.73, 1.23, 39.03], [-0.33, 7.19, 39.18], [-7.73, 7.18, 37.09], [-0.33, 1.23, 37.14], [-7.73, 1.23, 35.14], [-0.33, 7.18, 35.14], [-7.73, 7.18, 33.12], [-0.34, 1.23, 33.14], [-7.73, 1.23, 31.2], [-0.35, 7.19, 31.12], [-7.73, 7.18, 29.29], [-0.3, 1.25, 29.11]], "largest_force_eV_per_A": 0.046}, "run_times": ["structure search with the learned potential PET-MAD and D3 (120 atoms): 142 s on 16 vCPUs (AMD EPYC).", "r²SCAN+rVV10 potentials and edges of a bulk crystal in our DFT code (8 atoms): 11 s on 16 vCPUs (Intel Xeon).", "HSE06 band edges of a bulk crystal in our DFT code (8 atoms): 16 s on 16 vCPUs (AMD EPYC).", "r²SCAN+rVV10 relaxation of a slab in our DFT code, 3 runs (48 to 120 atoms): 40 to 399 s each on 16 vCPUs (Intel Xeon).", "r²SCAN+rVV10 single point of a slab in our DFT code, 3 runs (48 to 120 atoms): 37 to 561 s each on 16 vCPUs (Intel Xeon)."]}